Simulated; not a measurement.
{"property": "local vibrational modes of a defect", "host": "Hf₀.₅Zr₀.₅O₂ in hafnia's polar orthorhombic form, with Hf and Zr in alternate (001) planes", "formula": "HfZrO4", "defect": "N on a site of O paired with Sc on a site of Hf", "symbol": "N_O–Sc_Hf", "charge": "0", "space_group_of_the_host": "Pc", "series": ["Local modes of N on a site of O paired with another defect, in Hf₀.₅Zr₀.₅O₂ in hafnia's polar orthorhombic form, with Hf and Zr in alternate (001) planes", "Local modes of N_O–Sc_Hf in Hf₀.₅Zr₀.₅O₂ in hafnia's polar orthorhombic form, with Hf and Zr in alternate (001) planes, by charge", "Local modes of N_O–Sc_Hf(0) across hosts"], "method": "Every value is calculated by DFT, and not measured, in the plane-wave PAW program VASP 6.6.1, and is in the meta-GGA r²SCAN unless it's under another method's name. The cell has 96 sites, on the lattice of r²SCAN in our DFT code, with one mean-value k-point, a cutoff of 500 eV and the PAW files Hf_sv_GW, N_GW_new, O_GW_new, Sc_sv_GW and Zr_sv_GW. Each run began with a rough one in PBEsol. The form and spin that it starts from were the lowest at this charge in HSE06, in a search of many sites, shapes and spins in our DFT code, on an earlier build, in which this charge is stable for some Fermi levels. That leaves out states whose carrier spreads into the host's bands. Such a search misses a lower form in about 4% of cases. r²SCAN relaxed that start, and moved the light atom (N#1) by ±0.02 Å along three axes. The other force constants began as the perfect supercell's in r²SCAN, with guessed springs for new bonds. Those that a local mode needs were then calculated, by further moves along it, until at least 95% of it lay along calculated moves. That analysis is by our own code. To compare methods, the screened hybrid HSE06 and the GGAs PBEsol and RPBE were each set to relax the defect in that cell, and to move it there along the highest of those modes, up to three (only the highest of a degenerate set), allowing for a small change in their shape. All keep that one lattice. Each method's own would change its values. There is no dispersion term, spin–orbit coupling, temperature or zero-point expansion of the lattice.", "lab_check": "For modes of heavier atoms, r²SCAN passed a check against 45 measured lines in semiconductors, with none in an oxide. It found no mode for one. Its harmonic values of the rest were 2.0% off on average and 9% at worst, and its changes between defects in one host were 8% off, with the right sign in 269 of the 270 that were over 3%. HSE06 was about 2% off, and PBEsol and RPBE 3 to 4% too low. Over both H and heavier atoms, 45 isotope shifts were 4.6% off. Most of the measured lines were read in abstracts, reviews and tables, and no mode in a gap of the host's bands was among them.", "known_error": "In 95 defects in oxides, nitrides and other crystals with wide gaps, a cell of about twice this size changed local modes by 0.5% on average and 2.6% at most, but for one that relaxed otherwise. A 2×2×2 k-mesh changed those of about 120 defects by 0.2% on average and 3% at most. Harder PAW files at 950 eV changed 115 defects' modes by 0.5% on average and 7% at most. Moving every atom changed three defects' by at most 0.2%. A mode near a band's edge can count as local in one cell and not in another, and one can be missed if it's weakly localised, above all in a gap, or if it lies mostly on a displaced neighbour. Under 1,000 cm⁻¹ HSE06's values, which come from its forces, are now and then rough. ", "definitions": "A local mode here lies outside the perfect crystal's phonon bands (over 1% above their top, or in a gap and 2.5% clear of them), and has at least 30% of its kinetic energy on the light atoms and their neighbours. The defect's other atoms may have modes of their own, which are given apart, and only where they were calculated and lie over 2% above the bands. The point group is that of the atoms within about 3 Å of the defect, to 0.05 Å. Modes that it makes degenerate are given as one, at their mean, since the cell's shape and its k-points can split them, and can lower the point group too. Wavenumbers are harmonic unless they're called anharmonic, and are for each element's commonest isotope. Whether a mode shows in infrared absorption or Raman scattering isn't calculated. A light atom's force constants and own wavenumbers are with every other atom held, along its three principal axes, and aren't lines of a spectrum. Its quartiles are those of the wavenumbers among which its kinetic energy along that axis is shared once all atoms move. Inside the host's bands these are rough, since they rest mostly on the perfect crystal's force constants, and are no sharp lines. A small v is a vacancy.", "notes": ["HSE06 has no value for a mode that may mix strongly with others in that method, or that it found unstable."], "structure_in_r²SCAN": {"shape": "One Sc lies on a 7-fold site of Hf, with 6 O at 2.02 to 2.25 Å and 1 N at 2.20 Å. One N lies 0.40 Å from a 3-fold site of O, with 1 O at 1.52 Å, 1 Hf at 2.14 Å, 1 Sc at 2.20 Å and 2 Zr at 2.26 to 2.86 Å. Those two atoms are 2.20 Å apart. Of the host's other atoms, these have drawn apart: Hf–O from 2.14 to 3.08 Å.", "point_group": "C1", "atoms_Å": {"N#1": "0.000 0.000 0.000", "O#2": "-1.478 -0.354 -0.010", "Hf#3": "1.218 -1.556 0.808", "Sc#4": "-1.387 1.439 0.917", "Zr#5": "0.833 1.195 -1.731", "Zr#6": "-1.619 -1.508 -1.804"}, "largest_force_left_eV/Å": 0.009}, "electrons_in_r²SCAN": {"net_spin_μB": 0, "least_gap_within_one_spin_at_the_k_point_eV": 3.67, "energies_of_other_net_spins_above_it_unrelaxed_eV": {"2 μB": 3.36}}, "top_of_the_host's_phonon_bands_in_r²SCAN": "784 cm⁻¹, from the force constants of a perfect cell of 144 sites. Those lack the long-range field of the longest longitudinal optical waves, which may lie higher, or in a gap. Without that field a gap among the optical bands can also close, and a mode in it then isn't listed.", "local_modes": [{"r²SCAN_wavenumber_cm⁻¹": 800, "degeneracy": 1, "lies": "2% above the host's phonon bands, but so near them that the longest longitudinal optical waves, which the cell lacks, may reach it", "motion": "It mainly stretches O#2–N#1.", "shares_of_its_kinetic_energy": {"N#1": 0.51, "O#2": 0.33}, "moves_for_a_longest_of_1": {"N#1": "0.98 -0.18 0.05", "O#2": "-0.64 -0.35 -0.19", "Sc#4": "-0.01 0.07 0.03"}, "changes_of_bonds_with_those_moves": {"N#1–O#2": 1.62, "N#1–Hf#3": -0.73, "N#1–Sc#4": 0.78, "N#1–Zr#5": -0.24, "N#1–Zr#6": 0.49}, "isotopes_in_r²SCAN": [{"change": "¹⁵N in place of ¹⁴N at N#1", "no_value": "It then mixes with other modes, or no longer counts as local."}, {"change": "¹⁸O in place of ¹⁶O at O#2", "no_value": "It then mixes with other modes, or no longer counts as local."}], "by_method_cm⁻¹": {"r²SCAN": 800, "PBEsol": 823, "RPBE": 782}, "methods'_range_as_%_of_their_mean": 5.2}], "light_atoms_in_r²SCAN": [{"atom": "N#1", "neighbours_Å": {"O#2": 1.52, "Hf#3": 2.135, "Sc#4": 2.199, "Zr#5": 2.262, "Zr#6": 2.855}, "principal_axes": [{"axis": "-0.88 0.44 -0.17", "force_constant_eV/Å²": 23.2, "own_wavenumber_cm⁻¹": 671, "quartiles_cm⁻¹": [560, 770, 800]}, {"axis": "0.46 0.76 -0.46", "force_constant_eV/Å²": 16.0, "own_wavenumber_cm⁻¹": 558, "quartiles_cm⁻¹": [400, 580, 670]}, {"axis": "0.07 0.49 0.87", "force_constant_eV/Å²": 8.04, "own_wavenumber_cm⁻¹": 395, "quartiles_cm⁻¹": [290, 390, 450]}]}], "bonds_by_method_Å": {"N#1–O#2": {"r²SCAN": 1.52, "HSE06": 1.487, "PBEsol": 1.494, "RPBE": 1.528}}, "host_crystal": {"primitive_cell_Å": ["0.0000 5.0511 0.0000", "-0.0077 0.0000 5.0781", "5.2654 0.0000 -0.0080"], "supercell_matrices": {"96 sites": [[0, 0, 2], [1, 2, 0], [-2, 0, 1]]}}, "run_times": ["r²SCAN relaxation, force constants and local modes, in VASP, in the small cell (96 atoms): 2,961 s on 16 vCPUs (AMD EPYC).", "HSE06 relaxation and displacements, in VASP, in the small cell (96 atoms): 7,073 s on 32 vCPUs (AMD EPYC).", "PBEsol relaxation and displacements, in VASP, in the small cell (96 atoms): 1,227 s on 16 vCPUs (AMD EPYC).", "RPBE relaxation and displacements, in VASP, in the small cell (96 atoms): 1,031 s on 16 vCPUs (AMD EPYC).", "r²SCAN single point at another spin, in VASP, in the small cell (96 atoms): 510 s on 16 vCPUs (AMD EPYC)."]}